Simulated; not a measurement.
{"material": "P4₂/nmc HfO₂(100) on F-43m DyNiSb(110)", "family": "junctions of semiconductors and insulators", "design": {"substrate": "DyNiSb", "film": "HfO2 P4_2/nmc", "fit": 1}, "method": "One abrupt interface between two stoichiometric slabs in vacuum, at 0 K, with the film strained to the substrate. Indices are on the axes of each space group's standard setting. Each crystal was relaxed beforehand in r²SCAN+rVV10 in VASP. The learned potential PET-MAD ranked its faces and endings, and with D3 chose the arrangement, and but for magnetic metals and some other magnets set the film's thinning and inner displacements and each slab's far face, which DFT holds as they are. r²SCAN+rVV10 in our DFT code (PAW, 480 eV, dipole correction) relaxed up to 6 Å on each side of the interface, and the same atoms of each slab alone, for up to three pairs of endings. The values are those of the pair with the highest work of separation less the cost of its two cuts, which is the potential's less what the bare slabs gain in DFT. Band edges are those of the unstrained bulk crystals in HSE06, plus any spin–orbit shift from r²SCAN in VASP, lined up by the atoms' potentials in each slab's middle, and followed to the interface along any field there.", "check_against_measurements": {"summary": "The valence offsets were compared with published measurements on 103 pairs, whatever face was measured, and the conduction offsets on 40, many of them derived from measured gaps. They were 0.91 and 0.93 eV off (root mean square). Half of the valence offsets were within 0.38 eV, but 19 missed by over 1 eV, and the worst by 3.9 eV. Sorted afterwards, those with a face that is said to be made neutral by a partly filled plane, or with a warning of a field, did no better than predicting no change, and those with a gap of over 6 eV were about 1.2 eV off. The work and the dipole are unchecked. About a fifth of the library was added after this comparison: most of its magnets, ordered alloys and semimetals, every crystal of over 24 atoms, and those with Pr, Nd or a noble gas.", "properties": {"valence offset": {"bar": "missed, with a mean error in a change of 0.92 eV, against a bar of 0.35 and 1.76 for predicting no change", "least_change_taken_as_resolved": "0.95 eV"}, "conduction offset": {"bar": "missed, with a mean error in a change of 0.70 eV, against a bar of 0.35 and 1.42 for predicting no change", "least_change_taken_as_resolved": "0.95 eV"}}}, "known_limit": "Where our DFT code holds a lanthanide's 4f shell in the core, it uses pslibrary's PAW files with an added f projector. That projector was set by agreement with VASP, so a repeat in VASP isn't wholly independent.", "warnings": ["The 4f electrons of Dy are held in the core, as for a trivalent atom, by pslibrary's PAW files with an added f projector that was set by agreement with VASP.", "Nothing tests how far the two crystals would react in time, or whether this interface could be grown. Other faces, endings or oxygen contents can give very different values."], "caution": "Some of these results are doubtful; see the notes after them.", "substrate": {"formula": "DyNiSb", "space_group": "F-43m", "lattice_lengths_A": [6.294, 6.294, 6.294], "face": "(110)", "cells_in_the_ending": 1, "outer_planes_before_relaxing": "DyNiSb, DyNiSb at 2.2 Å", "on_the_relaxed_bare_face": "each element's outermost atom lies at a depth of 0.0 Å for Sb, 0.1 Å for Dy and 0.3 Å for Ni", "hse06_gap_eV": 0.43, "r2scan_rvv10_gap_without_spin_orbit_coupling_eV": 0.41, "spin_orbit_coupling_included": true, "bare_ionisation_energy_eV": 3.87, "bare_electron_affinity_eV": 3.44}, "film": {"formula": "HfO2", "space_group": "P4_2/nmc", "lattice_lengths_A": [3.564, 3.564, 5.152], "face": "(100)", "cells_in_the_ending": 1, "outer_planes_before_relaxing": "HfO₂, HfO₂ at 1.8 Å", "on_the_relaxed_bare_face": "each element's outermost atom lies at a depth of 0.0 Å for O and 0.3 Å for Hf", "note": "The lattice lengths are the unstrained crystal's, and the bare levels the strained film's.", "hse06_gap_eV": 6.3, "r2scan_rvv10_gap_without_spin_orbit_coupling_eV": 5.16, "spin_orbit_coupling_included": true, "bare_ionisation_energy_eV": 7.02, "bare_electron_affinity_eV": 0.72}, "fit": "3 cells of HfO₂(100) on 2 of DyNiSb(110), with [011] along [001], in 56.0 Å² and 159 atoms; the film is strained by +1.9% and −0.3% in the plane and −0.9% along its normal", "values": {"valence_offset_eV": -4.52, "conduction_offset_eV": 1.36, "work_of_separation_J_per_m2": 1.99, "shortest_distance_across_A": 2.07, "interface_dipole_eV": -1.36, "alignment": "straddling (type I), with the lower conduction edge in DyNiSb and the higher valence edge in DyNiSb"}, "standard_errors": {}, "definitions": {"valence_offset_eV": "The film's valence edge less the substrate's.", "conduction_offset_eV": "The film's conduction edge less the substrate's.", "work_of_separation_J_per_m2": "The energy to part the interface into two relaxed slabs, with the film still strained.", "shortest_distance_across_A": "The shortest distance between an atom of the substrate and one of the film.", "interface_dipole_eV": "How far joining raises the film's levels against the substrate's, from where a common vacuum level puts them."}, "search": ["the learned potential PET-MAD, with D3's dispersion, relaxed 32 placings, and has a work of separation of 2.17 J/m² for this one", "DyNiSb ends, before relaxing and in one cell of its face, in DyNiSb, DyNiSb at 2.2 Å", "HfO₂ ends, before relaxing and in one cell of its face, in HfO₂, HfO₂ at 1.8 Å", "the potential has no spin, and was given Y in place of Dy"], "other_endings": [], "bonding": "shortest distance across 2.07 Å (O–Ni, the film's atom first); contacts within 1.17 times their covalent radii and 0.7 Å of both atoms' shortest: O–Ni 1.8 per nm² at 2.07 Å, O–Dy 8.9 per nm² at 2.27–2.52 Å, Hf–Ni 1.8 per nm² at 2.65 Å, Hf–Sb 3.6 per nm² at 2.97–3.63 Å", "structure": {"cell_A": [[0.0, 6.294, 0.0], [-8.901, 0.0, 0.0], [0.0, 0.0, 53.76]], "symbols": "Dy Ni Sb Dy Ni Sb Dy Ni Sb Dy Ni Sb Dy Ni Sb Dy Ni Sb Dy Ni Sb Dy Ni Sb Dy Ni Sb Dy Ni Sb Dy Ni Sb Dy Ni Sb Dy Ni Sb Dy Ni Sb Dy Ni Sb Dy Ni Sb Dy Ni Sb Dy Ni Sb Dy Ni Sb Dy Ni Sb Hf O O Hf O O Hf O O Hf O O Hf O O Hf O O Hf O O Hf O O Hf O O Hf O O Hf O O Hf O O Hf O O Hf O O Hf O O Hf O O Hf O O Hf O O Hf O O Hf O O Hf O O Hf O O Hf O O Hf O O Hf O O Hf O O Hf O O Hf O O Hf O O Hf O O Hf O O Hf O O Hf O O", "substrate_atoms": 60, "positions_from_the_learned_potential_A": [[-2.23, 3.19, 6.66], [-4.45, 1.51, 6.86], [-2.23, 0.06, 6.61], [-4.45, 6.29, 8.92], [-2.23, 4.7, 8.91], [-0.0, 3.16, 8.9], [-2.23, 3.15, 11.15], [-0.0, 1.57, 11.15], [-2.23, 0.0, 11.15], [-4.45, 0.0, 13.38], [-2.23, 4.72, 13.38], [-4.45, 3.15, 13.38], [-2.23, 3.15, 15.6], [-4.45, 1.57, 15.6], [-2.23, 0.0, 15.6], [-4.45, 0.0, 17.83], [-2.23, 4.72, 17.83], [-4.45, 3.15, 17.83], [-2.23, 3.15, 20.05], [-4.45, 1.57, 20.05], [-2.23, 0.0, 20.05], [-4.43, 6.29, 22.29], [-2.23, 4.72, 22.27], [-4.45, 3.14, 22.29], [-2.19, 3.17, 24.51], [-4.45, 1.51, 24.6], [-2.28, 0.05, 24.61], [-4.56, 0.06, 27.3], [-2.15, 4.72, 26.64], [-4.45, 3.25, 26.61], [-6.68, 3.19, 6.66], [-0.0, 1.51, 6.86], [-6.68, 0.06, 6.61], [-8.9, 6.29, 8.92], [-6.68, 4.7, 8.91], [-4.45, 3.16, 8.9], [-6.68, 3.15, 11.15], [-4.45, 1.57, 11.15], [-6.68, 0.0, 11.15], [0.0, 0.0, 13.38], [-6.68, 4.72, 13.38], [0.0, 3.15, 13.38], [-6.68, 3.15, 15.6], [0.0, 1.57, 15.6], [-6.68, 0.0, 15.6], [0.0, 0.0, 17.83], [-6.68, 4.72, 17.83], [0.0, 3.15, 17.83], [-6.68, 3.15, 20.05], [0.0, 1.57, 20.05], [-6.68, 0.0, 20.05], [-0.02, 0.0, 22.3], [-6.67, 4.73, 22.25], [-0.0, 3.16, 22.26], [-6.7, 3.13, 24.49], [-0.01, 1.56, 24.47], [-6.64, 0.01, 24.47], [-8.87, 0.15, 26.82], [-6.68, 4.74, 26.54], [-8.84, 3.3, 26.85], [-7.48, 1.2, 46.84], [-0.71, 1.07, 47.15], [-8.21, 5.39, 47.1], [-1.52, 2.21, 45.57], [-8.26, 2.3, 45.32], [-6.74, 0.17, 45.3], [-7.26, 0.87, 43.4], [-0.37, 0.57, 43.38], [-7.79, 4.79, 43.55], [-1.28, 1.87, 41.73], [-8.11, 2.09, 41.73], [-6.62, 6.27, 41.73], [-7.22, 0.84, 39.97], [-0.39, 0.62, 39.97], [-7.81, 4.83, 39.97], [-1.28, 1.87, 38.2], [-8.11, 2.09, 38.2], [-6.62, 6.27, 38.2], [-7.22, 0.84, 36.44], [-0.39, 0.62, 36.44], [-7.81, 4.83, 36.44], [-1.28, 1.87, 34.67], [-8.11, 2.09, 34.67], [-6.62, 6.27, 34.67], [-7.23, 0.78, 32.92], [-0.45, 0.63, 32.87], [-7.8, 4.91, 32.96], [-1.34, 1.83, 31.11], [-8.19, 2.04, 31.1], [-6.74, 6.13, 30.92], [-7.18, 1.12, 29.41], [-0.26, 0.33, 29.13], [-6.79, 0.07, 27.74], [-1.55, 5.4, 46.84], [-3.68, 5.27, 47.15], [-2.28, 3.3, 47.1], [-4.48, 0.11, 45.57], [-2.32, 0.21, 45.32], [-0.81, 4.36, 45.3], [-1.33, 5.07, 43.4], [-3.33, 4.77, 43.38], [-1.85, 2.7, 43.55], [-4.24, 6.06, 41.73], [-2.18, 6.28, 41.73], [-0.68, 4.18, 41.73], [-1.29, 5.03, 39.97], [-3.36, 4.81, 39.97], [-1.88, 2.73, 39.97], [-4.24, 6.06, 38.2], [-2.18, 6.28, 38.2], [-0.68, 4.18, 38.2], [-1.29, 5.03, 36.44], [-3.36, 4.81, 36.44], [-1.88, 2.73, 36.44], [-4.24, 6.06, 34.67], [-2.18, 6.28, 34.67], [-0.68, 4.18, 34.67], [-1.24, 5.03, 32.92], [-3.3, 4.86, 32.96], [-1.81, 2.81, 32.82], [-4.33, 6.21, 31.02], [-2.21, 6.25, 30.98], [-0.39, 4.38, 30.99], [-1.56, 4.96, 29.38], [-3.65, 5.08, 29.24], [-2.16, 2.96, 29.63], [-4.52, 3.3, 46.84], [-6.64, 3.17, 47.15], [-5.25, 1.2, 47.1], [-7.45, 4.31, 45.57], [-5.29, 4.4, 45.32], [-3.78, 2.27, 45.3], [-4.29, 2.97, 43.4], [-6.3, 2.67, 43.38], [-4.82, 0.6, 43.55], [-7.21, 3.97, 41.73], [-5.14, 4.19, 41.73], [-3.65, 2.08, 41.73], [-4.26, 2.94, 39.97], [-6.32, 2.72, 39.97], [-4.85, 0.63, 39.97], [-7.21, 3.97, 38.2], [-5.14, 4.19, 38.2], [-3.65, 2.08, 38.2], [-4.26, 2.94, 36.44], [-6.32, 2.72, 36.44], [-4.85, 0.63, 36.44], [-7.21, 3.97, 34.67], [-5.14, 4.19, 34.67], [-3.65, 2.08, 34.67], [-4.23, 3.07, 32.98], [-6.36, 2.74, 32.82], [-5.06, 0.47, 32.86], [-7.21, 3.94, 31.23], [-5.04, 4.23, 31.24], [-3.74, 1.99, 31.31], [-4.33, 3.06, 29.6], [-6.47, 3.07, 29.51], [-4.94, 1.02, 29.37]], "relaxed_positions_A": [[-2.23, 3.19, 6.66], [-4.45, 1.51, 6.86], [-2.23, 0.06, 6.61], [-4.45, 6.29, 8.92], [-2.23, 4.7, 8.91], [-0.0, 3.16, 8.9], [-2.23, 3.15, 11.15], [0.0, 1.57, 11.15], [-2.23, 0.0, 11.15], [-4.45, 0.0, 13.38], [-2.23, 4.72, 13.38], [-4.45, 3.15, 13.38], [-2.23, 3.15, 15.6], [-4.45, 1.57, 15.6], [-2.23, 0.0, 15.6], [-4.45, 0.0, 17.83], [-2.23, 4.72, 17.83], [-4.45, 3.15, 17.83], [-2.23, 3.15, 20.05], [-4.45, 1.57, 20.05], [-2.23, 0.0, 20.05], [-4.44, 6.29, 22.28], [-2.23, 4.71, 22.27], [-4.44, 3.14, 22.28], [-2.17, 3.14, 24.49], [-4.44, 1.54, 24.54], [-2.28, 0.03, 24.58], [-4.57, 0.06, 27.19], [-2.15, 4.74, 26.68], [-4.43, 3.27, 26.55], [-6.68, 3.19, 6.66], [-0.0, 1.51, 6.86], [-6.68, 0.06, 6.61], [-8.9, 6.29, 8.92], [-6.68, 4.7, 8.91], [-4.45, 3.16, 8.9], [-6.68, 3.15, 11.15], [-4.45, 1.57, 11.15], [-6.68, 0.0, 11.15], [0.0, 0.0, 13.38], [-6.68, 4.72, 13.38], [0.0, 3.15, 13.38], [-6.68, 3.15, 15.6], [0.0, 1.57, 15.6], [-6.68, 0.0, 15.6], [0.0, 0.0, 17.83], [-6.68, 4.72, 17.83], [0.0, 3.15, 17.83], [-6.68, 3.15, 20.05], [0.0, 1.57, 20.05], [-6.68, 0.0, 20.05], [-0.01, -0.0, 22.3], [-6.67, 4.73, 22.25], [-0.0, 3.15, 22.25], [-6.7, 3.12, 24.46], [-0.01, 1.54, 24.46], [-6.63, -0.0, 24.47], [-8.89, 0.11, 26.78], [-6.65, 4.68, 26.53], [-8.83, 3.26, 26.8], [-7.5, 1.22, 46.75], [-0.72, 1.08, 47.07], [-8.23, 5.41, 47.02], [-1.53, 2.23, 45.49], [-8.27, 2.32, 45.24], [-6.76, 0.18, 45.22], [-7.27, 0.89, 43.31], [-0.38, 0.59, 43.3], [-7.8, 4.81, 43.47], [-1.29, 1.88, 41.65], [-8.12, 2.1, 41.65], [-6.63, 6.29, 41.65], [-7.24, 0.85, 39.88], [-0.41, 0.63, 39.88], [-7.83, 4.84, 39.88], [-1.29, 1.88, 38.12], [-8.12, 2.1, 38.12], [-6.63, 6.29, 38.12], [-7.24, 0.85, 36.35], [-0.41, 0.63, 36.35], [-7.83, 4.84, 36.35], [-1.29, 1.88, 34.59], [-8.12, 2.1, 34.59], [-6.63, 6.29, 34.59], [-7.25, 0.8, 32.81], [-0.44, 0.6, 32.81], [-7.79, 4.91, 32.89], [-1.33, 1.77, 30.96], [-8.19, 2.09, 31.09], [-6.74, 6.19, 30.86], [-7.23, 1.18, 29.3], [-0.34, 0.45, 29.2], [-6.84, 0.05, 27.75], [-1.56, 5.41, 46.75], [-3.69, 5.28, 47.07], [-2.3, 3.31, 47.02], [-4.5, 0.13, 45.49], [-2.34, 0.22, 45.24], [-0.83, 4.38, 45.22], [-1.34, 5.08, 43.31], [-3.35, 4.78, 43.3], [-1.87, 2.71, 43.47], [-4.26, 6.08, 41.65], [-2.19, 6.3, 41.65], [-0.7, 4.19, 41.65], [-1.3, 5.05, 39.88], [-3.37, 4.83, 39.88], [-1.89, 2.74, 39.88], [-4.26, 6.08, 38.12], [-2.19, 6.3, 38.12], [-0.7, 4.19, 38.12], [-1.3, 5.05, 36.35], [-3.37, 4.83, 36.35], [-1.89, 2.74, 36.35], [-4.26, 6.08, 34.59], [-2.19, 6.3, 34.59], [-0.7, 4.19, 34.59], [-1.26, 5.01, 32.77], [-3.28, 4.81, 32.98], [-1.77, 2.77, 32.71], [-4.41, 6.26, 30.89], [-2.28, 6.23, 30.99], [-0.37, 4.45, 30.89], [-1.64, 4.99, 29.28], [-3.73, 5.1, 29.21], [-2.18, 2.99, 29.58], [-4.53, 3.32, 46.75], [-6.66, 3.18, 47.07], [-5.26, 1.21, 47.02], [-7.47, 4.32, 45.49], [-5.31, 4.42, 45.24], [-3.79, 2.28, 45.22], [-4.31, 2.99, 43.31], [-6.32, 2.69, 43.3], [-4.83, 0.61, 43.47], [-7.23, 3.98, 41.65], [-5.16, 4.2, 41.65], [-3.67, 2.09, 41.65], [-4.27, 2.95, 39.88], [-6.34, 2.73, 39.88], [-4.86, 0.65, 39.88], [-7.23, 3.98, 38.12], [-5.16, 4.2, 38.12], [-3.67, 2.09, 38.12], [-4.27, 2.95, 36.35], [-6.34, 2.73, 36.35], [-4.86, 0.65, 36.35], [-7.23, 3.98, 34.59], [-5.16, 4.2, 34.59], [-3.67, 2.09, 34.59], [-4.26, 3.06, 32.88], [-6.37, 2.74, 32.77], [-5.04, 0.47, 32.8], [-7.22, 3.97, 31.16], [-5.06, 4.27, 31.22], [-3.78, 2.0, 31.21], [-4.36, 3.1, 29.52], [-6.48, 3.11, 29.45], [-4.96, 1.07, 29.25]], "largest_force_eV_per_A": 0.06}, "notes_on_the_results": {"warnings": ["The joined cell has next to no gap in r²SCAN, so the offsets depend on how the states there are filled.", "The joined cell has rearranged, moving an atom of O in HfO₂ by 2.4 Å, and another search could end elsewhere."]}, "run_times": ["structure search with the learned potential PET-MAD and D3 (159 atoms): 445 s on 16 vCPUs (AMD EPYC).", "r²SCAN+rVV10 potentials and edges of a bulk crystal in our DFT code, 2 runs (3 to 6 atoms): 4 to 6 s each on 16 vCPUs (AMD EPYC).", "HSE06 band edges of a bulk crystal in our DFT code (3 atoms): 20 s on 16 vCPUs (AMD EPYC).", "HSE06 band edges of a bulk crystal in our DFT code (6 atoms): 7 s on 16 vCPUs (AMD EPYC).", "r²SCAN+rVV10 relaxation of a slab in our DFT code, 3 runs (60 to 159 atoms): 158 to 1,420 s each on 16 vCPUs (Intel Xeon).", "r²SCAN+rVV10 single point of a slab in our DFT code, 3 runs (60 to 159 atoms): 79 to 486 s each on 16 vCPUs (Intel Xeon)."]}